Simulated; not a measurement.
{"material": "Im-3m Ta(100) on P3₂21 SiO₂(01-11)", "family": "metals on semiconductors and insulators", "design": {"substrate": "SiO2", "film": "Ta", "fit": 1}, "method": "One abrupt interface between two stoichiometric slabs in vacuum, at 0 K, with the film strained to the substrate. Indices are on the axes of each space group's standard setting. Each crystal was relaxed beforehand in r²SCAN+rVV10 in VASP. The learned potential PET-MAD ranked its faces and endings, and with D3 chose the arrangement, and but for magnetic metals and some other magnets set the film's thinning and inner displacements and each slab's far face, which DFT holds as they are. r²SCAN+rVV10 in our DFT code (PAW, 480 eV, dipole correction) relaxed up to 6 Å on each side of the interface, and the same atoms of each slab alone, for up to three pairs of endings. The values are those of the pair with the highest work of separation less the cost of its two cuts, which is the potential's less what the bare slabs gain in DFT. That pair's bare substrate is then looked up in a table, made once beforehand, of the slabs that this library's calculations relaxed for the same cut of that face. The lowest in the same cell and on the same k-mesh is taken, unless one on another mesh, or in a smaller cell that tiles this one, is clearly lower. Any with more paired anions is passed over. The table's slab is run as it stands, in this cell and on this k-mesh, and here it's 1.14 J/m² lower than the search's own. So the work of separation, the substrate's bare levels and the dipole are that slab's. The bare film is the search's own, and may not be its lowest. The field that carries the joined cell's band edges to the interface is still fitted with the search's own slab. Band edges are those of the unstrained bulk crystals in HSE06, plus any spin–orbit shift, lined up by the atoms' potentials in each slab's middle, and followed to the interface along any field there.", "check_against_measurements": {"summary": "The barriers were compared with published measurements on 249 pairs, whatever face was measured and with a pair's two barriers related by its measured gap, and were 0.45 eV off for electrons and 0.53 for holes (root mean square), with the largest misses on wide gaps. Their differences between two substrates under one metal beat predicting none, though for electrons only narrowly without the gaps of over 5 eV, but those between two metals on one substrate didn't: they were 0.44 eV off against 0.38, though 70% of those measured at 0.2 eV or more had the right sign. The works were compared with those of 62 pairs, mostly from liquid drops on ceramics or glass and then raised by 28% (the median by which the solid metals' calculated surface energies exceed their liquids' measured surface tensions), and were 0.76 J/m² too high on average, most of all on nitrides, SiC and diamond, and their differences were worse than predicting none (1.04 against 0.54 J/m²). The dipole is unchecked. Where two metals' barriers were calculated to differ by 0.65 eV or more, the measured difference was typically a third of that, so a ranking of metals is the calculation's, and may not hold in real contacts. The 25 electron barriers that were calculated at 0.6 eV or less, with 1.5 eV or more for holes, were 0.5 eV too low on average. About a fifth of the library was added after this comparison: most of its magnets, ordered alloys and semimetals, every crystal of over 24 atoms, and those with Pr, Nd or a noble gas. Eleven electron barriers with those metals, seven of them Cr's, were then 0.77 eV off, or 0.43 without Cr on BN, which was 2.2 eV too low. Three more were stopped unfinished.", "properties": {"electron barrier": {"bar": "missed, with an error in a change of substrate of 0.63 eV, against a bar of 0.40 and 1.31 for predicting no change", "least_change_taken_as_resolved": "0.65 eV"}, "hole barrier": {"bar": "missed, with an error in a change of substrate of 0.80 eV, against a bar of 0.40 and 1.71 for predicting no change", "least_change_taken_as_resolved": "0.8 eV"}}, "failed": {"a barrier's change between two metals on one substrate": "an error of 0.44 eV, against a bar of 0.40 and 0.38 for predicting no change", "work of separation": "an error in a change of 1.04 J/m², against a bar of 0.45 and 0.54 for predicting no change"}}, "known_limit": "Against measurements of liquid metals on crystals with a gap, this method's works of separation did worse than predicting no change. They are those of ideal, clean faces, and can be many times the measured ones, above all on diamond, SiC and nitrides.", "warnings": ["Nothing tests how far the two crystals would react in time, or whether this interface could be grown. Other faces, endings or oxygen contents can give very different values."], "caution": "Some of these results are doubtful; see the notes after them.", "substrate": {"formula": "SiO2", "space_group": "P3_221", "lattice_lengths_A": [4.874, 4.874, 5.383], "face": "(01-11)", "cells_in_the_ending": 1, "outer_planes_before_relaxing": "O, SiO at 0.9 Å, SiO₂ at 1.3 Å, SiO at 1.7 Å", "on_the_relaxed_bare_face": "each element's outermost atom lies at a depth of 0.0 Å for O and 0.9 Å for Si", "hse06_gap_eV": 7.86, "r2scan_rvv10_gap_without_spin_orbit_coupling_eV": 6.59, "spin_orbit_coupling_included": false, "bare_ionisation_energy_eV": 9.22, "bare_electron_affinity_eV": 1.36}, "film": {"formula": "Ta", "space_group": "Im-3m", "lattice_lengths_A": [3.294, 3.294, 3.294], "face": "(100)", "cells_in_the_ending": 1, "outer_planes_before_relaxing": "Ta, Ta at 1.6 Å", "note": "The lattice lengths are the unstrained crystal's, and the bare levels the strained film's.", "bare_work_function_eV": 3.87}, "fit": "3 cells of Ta(100) on 1 of SiO₂(01-11), with [01-1] along [2-1-10], in 33.3 Å² and 75 atoms; the film is strained by +4.6% and −2.1% in the plane and −1.4% along its normal", "values": {"electron_barrier_eV": 2.57, "hole_barrier_eV": 5.29, "work_of_separation_J_per_m2": 2.21, "shortest_distance_across_A": 2.16, "interface_dipole_eV": -0.06}, "standard_errors": {"electron_barrier_eV": 0.07, "hole_barrier_eV": 0.07, "interface_dipole_eV": 0.07}, "definitions": {"electron_barrier_eV": "The substrate's conduction edge less the Fermi level.", "hole_barrier_eV": "The Fermi level less the substrate's valence edge.", "work_of_separation_J_per_m2": "The energy to part the interface into two relaxed slabs, with the film still strained.", "shortest_distance_across_A": "The shortest distance between an atom of the substrate and one of the film.", "interface_dipole_eV": "How far joining raises the film's levels against the substrate's, from where a common vacuum level puts them.", "standard_errors": "Rough allowances for tied endings, a field in a slab, charge in r²SCAN's bands or a semimetal's gap on the k-mesh. They aren't statistical, and leave out the method's own error."}, "search": ["the learned potential PET-MAD, with D3's dispersion, relaxed 32 placings, and has a work of separation of 3.38 J/m² for this one, against its own bare slabs", "SiO₂ ends, before relaxing and in one cell of its face, in O, SiO at 0.9 Å, SiO₂ at 1.3 Å, SiO at 1.7 Å"], "other_endings": [], "bonding": "shortest distance across 2.16 Å (Ta–O, the film's atom first); contacts within 1.17 times their covalent radii and 0.7 Å of both atoms' shortest: Ta–O 12.0 per nm² at 2.16–2.54 Å, Ta–Si 6.0 per nm² at 2.70–2.83 Å", "structure": {"cell_A": [[4.874, 0.0, 0.0], [2.437, 6.84, 0.0], [0.0, 0.0, 43.2]], "symbols": "O Si O O Si O O Si O O Si O O Si O O Si O O Si O O Si O O Si O O Si O O Si O O Si O O Si O O Si O O Si O O Si O O Si O O Si O Ta Ta Ta Ta Ta Ta Ta Ta Ta Ta Ta Ta Ta Ta Ta Ta Ta Ta Ta Ta Ta", "substrate_atoms": 54, "positions_from_the_learned_potential_A": [[3.54, 5.48, 6.65], [3.81, 0.56, 8.62], [1.81, 3.47, 7.45], [4.76, 1.62, 7.92], [2.73, 4.82, 7.77], [2.3, 0.99, 8.46], [6.52, 5.86, 8.55], [1.31, 2.27, 8.34], [3.58, 4.31, 9.12], [1.1, 2.71, 9.9], [3.59, 4.7, 10.65], [4.15, 0.84, 10.57], [4.59, 5.97, 10.94], [5.05, 2.24, 11.09], [2.18, 5.14, 11.29], [4.02, 3.39, 11.52], [6.03, 6.33, 11.51], [1.11, 1.92, 12.34], [5.98, 6.65, 13.08], [1.13, 2.18, 13.94], [4.11, 5.11, 14.09], [2.09, 3.44, 14.26], [5.05, 6.4, 14.37], [4.53, 2.52, 14.49], [1.67, 0.85, 14.66], [3.57, 3.78, 14.81], [5.98, 6.16, 15.67], [3.54, 4.04, 16.41], [6.01, 6.42, 17.26], [1.67, 2.51, 17.41], [4.53, 0.84, 17.58], [2.61, 3.8, 17.7], [4.53, 6.76, 17.81], [6.55, 5.08, 17.98], [1.13, 1.18, 18.13], [3.54, 3.55, 18.99], [1.11, 1.44, 19.73], [3.55, 3.82, 20.57], [6.5, 6.76, 20.58], [4.49, 5.09, 20.9], [4.99, 1.19, 20.97], [2.07, 4.16, 21.11], [4.09, 2.49, 21.29], [5.99, 5.44, 21.34], [0.88, 0.85, 22.37], [6.01, 5.81, 22.92], [1.21, 1.21, 23.89], [4.2, 4.13, 23.79], [2.37, 2.32, 23.86], [5.12, 5.39, 24.17], [4.82, 1.75, 24.81], [4.19, 6.69, 24.66], [3.54, 2.99, 24.79], [6.01, 5.17, 25.5], [4.75, 6.4, 36.55], [2.31, 6.4, 35.14], [4.75, 6.4, 33.48], [2.32, 6.4, 31.83], [4.76, 6.41, 30.22], [2.37, 6.4, 28.56], [4.91, 6.28, 26.98], [4.75, 1.84, 36.55], [2.31, 1.84, 35.14], [4.75, 1.84, 33.48], [2.32, 1.84, 31.83], [4.74, 1.83, 30.21], [2.26, 1.82, 28.51], [4.64, 1.87, 27.05], [2.31, 4.12, 36.55], [4.75, 4.12, 35.14], [2.32, 4.12, 33.48], [4.75, 4.12, 31.83], [2.32, 4.11, 30.22], [4.76, 4.11, 28.61], [2.33, 4.15, 26.96]], "relaxed_positions_A": [[3.54, 5.48, 6.65], [3.81, 0.56, 8.62], [1.81, 3.47, 7.45], [4.76, 1.62, 7.92], [2.73, 4.82, 7.77], [2.3, 0.99, 8.46], [6.52, 5.86, 8.55], [1.31, 2.27, 8.34], [3.58, 4.31, 9.12], [1.1, 2.71, 9.9], [3.59, 4.7, 10.65], [4.15, 0.84, 10.57], [4.59, 5.97, 10.94], [5.05, 2.24, 11.09], [2.18, 5.14, 11.29], [4.02, 3.39, 11.52], [6.03, 6.33, 11.51], [1.11, 1.92, 12.34], [5.98, 6.65, 13.08], [1.13, 2.18, 13.94], [4.11, 5.11, 14.09], [2.09, 3.44, 14.26], [5.05, 6.4, 14.37], [4.53, 2.52, 14.49], [1.67, 0.85, 14.66], [3.57, 3.78, 14.81], [5.98, 6.16, 15.67], [3.54, 4.04, 16.41], [6.01, 6.42, 17.26], [1.67, 2.51, 17.41], [4.53, 0.84, 17.58], [2.61, 3.8, 17.7], [4.53, 6.76, 17.81], [6.55, 5.08, 17.98], [1.13, 1.18, 18.13], [3.54, 3.55, 18.99], [1.11, 1.44, 19.73], [3.54, 3.83, 20.57], [6.5, 6.77, 20.57], [4.48, 5.11, 20.86], [4.99, 1.19, 20.99], [2.05, 4.17, 21.08], [4.09, 2.49, 21.28], [5.98, 5.46, 21.34], [0.88, 0.86, 22.37], [6.0, 5.83, 22.91], [1.22, 1.23, 23.91], [4.22, 4.12, 23.8], [2.39, 2.32, 23.86], [5.12, 5.4, 24.19], [4.81, 1.75, 24.81], [4.18, 6.69, 24.65], [3.54, 3.0, 24.84], [6.03, 5.19, 25.5], [4.79, 6.36, 36.57], [2.35, 6.36, 35.16], [4.79, 6.36, 33.5], [2.36, 6.36, 31.85], [4.79, 6.36, 30.2], [2.39, 6.37, 28.6], [4.95, 6.26, 27.03], [4.79, 1.8, 36.57], [2.35, 1.8, 35.16], [4.79, 1.8, 33.5], [2.36, 1.8, 31.85], [4.8, 1.8, 30.19], [2.35, 1.79, 28.53], [4.74, 1.82, 27.1], [2.35, 4.08, 36.57], [4.79, 4.08, 35.16], [2.35, 4.08, 33.5], [4.79, 4.08, 31.85], [2.35, 4.07, 30.2], [4.79, 4.07, 28.6], [2.35, 4.13, 26.99]], "largest_force_eV_per_A": 0.034}, "notes_on_the_results": {"warnings": ["The slab of SiO₂ carries a field, by which its levels are put 0.48 eV higher at the interface than in its middle. The values are less sure for that.", "Alone, the slab of SiO₂ has states deep in its gap, as a face that isn't fully reconstructed does. Its bare levels, the dipole and the work may therefore be far from a real surface's, and so may the line-up where the crystals hardly bond.", "Alone, the slab of SiO₂ has rearranged, moving an atom of O by 1.9 Å. Its bare levels are that slab's, and the work is measured against it.", "The method joins the film to the table's slab again only where under 0.5 J/m² of work is left, so this joined cell is the search's own, and may not be the lowest. A lower one would have a higher work, and could have another line-up and dipole.", "The comparison with measurements had each search's own bare slabs and joined cell, so it doesn't test a work that is found this way."]}, "run_times": ["structure search with the learned potential PET-MAD and D3 (75 atoms): 277 s on 16 vCPUs (AMD EPYC).", "r²SCAN+rVV10 potentials and edges of a bulk crystal in our DFT code (9 atoms): 8 s on 16 vCPUs (AMD EPYC).", "HSE06 band edges of a bulk crystal in our DFT code (9 atoms): 16 s on 16 vCPUs (AMD EPYC).", "r²SCAN+rVV10 relaxation of a slab in our DFT code, 3 runs (21 to 75 atoms): 42 to 232 s each on 16 vCPUs (AMD EPYC, Intel Xeon).", "r²SCAN+rVV10 single point of a slab in our DFT code, 3 runs (21 to 75 atoms): 32 to 313 s each on 16 vCPUs (AMD EPYC, Intel Xeon).", "r²SCAN+rVV10 single point of the table's slab in our DFT code (54 atoms): 86 s on 16 vCPUs (AMD EPYC).", "HSE06 band edges of SiO₂, at listed points and over the zone, in our DFT code (9 atoms): 8 s on 16 vCPUs (AMD EPYC)."]}